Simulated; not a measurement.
{"material": "Pm-3m SrTl(110) on P2₁/c La₂Si₂O₇(011)", "family": "metals on semiconductors and insulators", "design": {"substrate": "La2Si2O7", "film": "SrTl", "fit": 1}, "method": "Our DFT code. r²SCAN+rVV10 with PAW at 480 eV and a dipole correction, on two stoichiometric slabs that meet at one interface, in vacuum. A metal's slab is about 12 Å thick, and another's about 18 to 22 Å, or less in the densest crystals. The learned potential PET-MAD, with D3, thins the strained film, relaxes each slab's far face, and searches the placings of a few stored endings. It moves a magnetic metal, and some other magnets, only as a whole, and those thin as a usual metal does. For up to three pairs of endings, DFT then relaxes up to 6 Å on each side of the interface, with the rest of the film rigid, and the same atoms of each slab alone. The values are those of the pair with the highest work of separation less the cost of its two cuts, which is the potential's less what the bare slabs gain in DFT. Band edges are the unstrained bulk crystals' in HSE06, plus spin–orbit shifts from r²SCAN in VASP where an element is as heavy as Cu (in a magnet, only with Se, Br, Te or I). They are lined up by the atoms' potentials in each slab's middle, and followed to the interface along any field there. Where a metal's carriers enter r²SCAN's own bands, they are read just behind the relaxed atoms. The crystals were relaxed once beforehand in VASP's r²SCAN+rVV10, and PET-MAD ranked their faces.", "check_against_measurements": {"summary": "The barriers were compared with published measurements on 249 pairs, whatever face was measured and with a pair's two barriers related by its measured gap, and were 0.45 eV off for electrons and 0.53 for holes (root mean square), with the largest misses on wide gaps. Their differences between two substrates under one metal beat predicting none, though for electrons only narrowly without the gaps of over 5 eV, but those between two metals on one substrate didn't: they were 0.44 eV off against 0.38, though 70% of those measured at 0.2 eV or more had the right sign. The works were compared with those of 62 pairs, mostly from liquid drops on ceramics or glass and then raised by 28% (the median by which the solid metals' calculated surface energies exceed their liquids' measured surface tensions), and were 0.76 J/m² too high on average, most of all on nitrides, SiC and diamond, and their differences were worse than predicting none (1.04 against 0.54 J/m²). The dipole is unchecked. Where two metals' barriers were calculated to differ by 0.65 eV or more, the measured difference was typically a third of that, so a ranking of metals is the calculation's, and may not hold in real contacts. The 25 electron barriers that were calculated at 0.6 eV or less, with 1.5 eV or more for holes, were 0.5 eV too low on average. About a fifth of the library was added after this comparison: most of its magnets, ordered alloys and semimetals, every crystal of over 24 atoms, and those with Pr, Nd or a noble gas. Eleven electron barriers with those metals, seven of them Cr's, were then 0.77 eV off, or 0.43 without Cr on BN, which was 2.2 eV too low. Three more were stopped unfinished.", "properties": {"electron barrier": {"bar": "missed, with an error in a change of substrate of 0.63 eV, against a bar of 0.40 and 1.31 for predicting no change", "least_change_taken_as_resolved": "0.65 eV"}, "hole barrier": {"bar": "missed, with an error in a change of substrate of 0.80 eV, against a bar of 0.40 and 1.71 for predicting no change", "least_change_taken_as_resolved": "0.8 eV"}}, "failed": {"a barrier's change between two metals on one substrate": "an error of 0.44 eV, against a bar of 0.40 and 0.38 for predicting no change", "work of separation": "an error in a change of 1.04 J/m², against a bar of 0.45 and 0.54 for predicting no change"}}, "known_limit": "Against measurements of liquid metals on crystals with a gap, this method's works of separation did worse than predicting no change. They are those of ideal, clean faces, and can be many times the measured ones, above all on diamond, SiC and nitrides.", "no_result": "In the learned potential PET-MAD the two crystals' atoms mix at once, so the search found no abrupt interface.", "run_times": ["HSE06 band edges of a bulk crystal in our DFT code (44 atoms): 19 s on 60 vCPUs (AMD EPYC).", "r²SCAN+rVV10 potentials and edges of a bulk crystal in our DFT code (44 atoms): 11 s on 16 vCPUs (AMD EPYC)."]}